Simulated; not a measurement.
{"series": "Adsorption of the hydrides of C, N, O and F on fluorinated α-Al₂O₃(0001), with 15.3 bridging F per nm², beyond DFT", "what_changes": "the element", "about": "These values are gathered from the members' own records, and the series may have further members that aren't given here. A pair of members is compared in the methods that have both. The methods disagree on it if two put it in opposite orders, each by more than any stated margin, and it's otherwise too close to tell if one is within that margin. Signs are counted likewise. A percentage is null where the mean size is within the margin. Agreement between methods doesn't show that they're right.", "quantities": [{"quantity": "adsorption energy, in eV", "methods_and_checks": ["Plane-wave PAW DFT, with one adsorbate in a periodic slab's cell. A learned potential proposed the poses, r²SCAN+rVV10 relaxed the best, and the other functionals took its lowest structure, which they relaxed again on metals and left as it was elsewhere, so another form may be lower in them. Each value is for the lowest structure found in which the adsorbate stays whole, counted from the clean slab and the free adsorbate, and is negative for binding. A member that reacted in every start, or in effect in its lowest structure, is missing. Reactions weren't searched for and no barrier was calculated, so a member with no remark on a lower product may be only metastable too. Members can also differ in their cell, as each one's coverage shows, and unlike surfaces in their slab's thickness and in how fully they're ended. The methods beyond DFT are single points on r²SCAN+rVV10's structures. The RPA takes the whole slab and PBEsol's orbitals, and rSE adds renormalised single excitations. A CCSD(T)-corrected value is RPA+rSE's on the slab, or failing that r²SCAN+rVV10's, plus CCSD(T)'s difference from it on a capped cluster."], "members": [{"member": "CH4", "note": "0.7 per nm²; no bond to the surface; in r²SCAN+rVV10 its class is unchecked against measurements; in RPA+rSE its class is unchecked against measurements", "RPA+rSE": -0.09, "RPA": -0.07, "r²SCAN+rVV10": -0.11, "rev-vdW-DF2": -0.1, "RPBE-D3": -0.13, "HSE06-D3": -0.14, "ωB97M-V": -0.12}, {"member": "NH3", "note": "0.7 per nm²; no bond to the surface; in r²SCAN+rVV10 its class is unchecked against measurements; in RPA+rSE its class is unchecked against measurements", "RPA+rSE": -0.17, "RPA": -0.11, "r²SCAN+rVV10": -0.19, "rev-vdW-DF2": -0.15, "RPBE-D3": -0.13, "HSE06-D3": -0.18, "ωB97M-V": -0.2}, {"member": "H2O", "note": "0.7 per nm²; no bond to the surface; in r²SCAN+rVV10 its class is unchecked against measurements; in RPA+rSE its class is unchecked against measurements", "RPA+rSE": -0.13, "RPA": -0.09, "r²SCAN+rVV10": -0.16, "rev-vdW-DF2": -0.12, "RPBE-D3": -0.11, "HSE06-D3": -0.13, "ωB97M-V": -0.15}, {"member": "HF", "note": "0.7 per nm²; hydrogen-bonded; in r²SCAN+rVV10 its class is unchecked against measurements; in RPA+rSE its class is unchecked against measurements", "RPA+rSE": -0.13, "RPA": -0.08, "r²SCAN+rVV10": -0.16, "rev-vdW-DF2": -0.12, "RPBE-D3": -0.14, "HSE06-D3": -0.14, "ωB97M-V": -0.13}], "agreement": {"margin": 0.05, "all methods": {"on_each_member's_sign": {"agree": 4, "disagree": 0}, "on_each_pair's_order": {"agree": 0, "disagree": 0, "too_close_to_tell": 6}}, "RPA against RPA+rSE": {"on_each_member's_sign": {"agree": 4, "disagree": 0}, "on_each_pair's_order": {"agree": 0, "disagree": 0, "too_close_to_tell": 6}, "mean_difference": 0.0425, "mean_absolute_difference_as_percent_of_the_mean_size": 32.7, "mean_absolute_difference_in_changes_between_members_as_percent_of_their_mean_size": null}, "r²SCAN+rVV10 against RPA+rSE": {"on_each_member's_sign": {"agree": 4, "disagree": 0}, "on_each_pair's_order": {"agree": 1, "disagree": 0, "too_close_to_tell": 5}, "mean_difference": -0.025, "mean_absolute_difference_as_percent_of_the_mean_size": 19.2, "mean_absolute_difference_in_changes_between_members_as_percent_of_their_mean_size": null}, "rev-vdW-DF2 against RPA+rSE": {"on_each_member's_sign": {"agree": 4, "disagree": 0}, "on_each_pair's_order": {"agree": 0, "disagree": 0, "too_close_to_tell": 6}, "mean_difference": 0.0075, "mean_absolute_difference_as_percent_of_the_mean_size": 9.6, "mean_absolute_difference_in_changes_between_members_as_percent_of_their_mean_size": null}, "RPBE-D3 against RPA+rSE": {"on_each_member's_sign": {"agree": 4, "disagree": 0}, "on_each_pair's_order": {"agree": 0, "disagree": 0, "too_close_to_tell": 6}, "mean_difference": 0.0025, "mean_absolute_difference_as_percent_of_the_mean_size": 21.2, "mean_absolute_difference_in_changes_between_members_as_percent_of_their_mean_size": null}, "HSE06-D3 against RPA+rSE": {"on_each_member's_sign": {"agree": 4, "disagree": 0}, "on_each_pair's_order": {"agree": 0, "disagree": 0, "too_close_to_tell": 6}, "mean_difference": -0.0175, "mean_absolute_difference_as_percent_of_the_mean_size": 13.5, "mean_absolute_difference_in_changes_between_members_as_percent_of_their_mean_size": null}, "ωB97M-V against RPA+rSE": {"on_each_member's_sign": {"agree": 4, "disagree": 0}, "on_each_pair's_order": {"agree": 1, "disagree": 0, "too_close_to_tell": 5}, "mean_difference": -0.02, "mean_absolute_difference_as_percent_of_the_mean_size": 15.4, "mean_absolute_difference_in_changes_between_members_as_percent_of_their_mean_size": null}}}]}